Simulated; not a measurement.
{"formula": "Rb2Na2GeS4", "space_group": "C2/c", "property": "relaxed structure and formation energy", "method": {"name": "r²SCAN+rVV10", "program": "dft"}, "notes": ["A learned potential took the relaxation's first steps, and DFT finished it. No distortion of lower symmetry was looked for, except any that an order of spins or orbitals brings, so the crystal may be unstable against one.", "The hull is built from a list of measured and predicted phases of these elements, in the same method. Most of those were relaxed by a learned potential and then loosely by DFT, which in a few left the potential's cell as it was.", "A label such as Rb1 counts that element's sites, in the structure's order.", "The formation energy is relative to bcc Rb, bcc Na, diamond Ge and orthorhombic S₈.", "Our list of phases has no other structure of this formula, so none was compared.", "The gap in r²SCAN+rVV10 is typically 20 to 30% too narrow, by our tests."], "structure": {"cell": {"a": 7.582, "b": 21.09, "c": 6.851, "beta": 115.89}, "sites": [["Rb", "4e", 0, 0.0602, 0.25], ["Rb", "4e", 0, 0.816, 0.25], ["Na", "4e", 0, 0.2606, 0.25], ["Na", "4e", 0, 0.4589, 0.25], ["Ge", "4e", 0, 0.6212, 0.25], ["S", "8f", 0.1793, 0.3189, 0.6356], ["S", "8f", 0.2113, 0.4376, 0.0179]], "relaxed_in": "r²SCAN+rVV10", "before_relaxation": {"source": "a guess, made by putting other elements into another crystal's structure, and relaxing or resizing it with learned potentials", "space_group": "C2/c", "cell": {"a": 7.609, "b": 21.246, "c": 6.926, "beta": 115.55}, "sites": [["Rb", "4e", 0, 0.0606, 0.25], ["Rb", "4e", 0, 0.8164, 0.25], ["Na", "4e", 0, 0.2587, 0.25], ["Na", "4e", 0, 0.4594, 0.25], ["Ge", "4e", 0, 0.6213, 0.25], ["S", "8f", 0.1746, 0.3192, 0.6304], ["S", "8f", 0.2104, 0.4376, 0.0136]]}}, "values": {"formation_energy_eV_per_atom": -1.199, "energy_above_hull_meV_per_atom": 0, "cohesive_energy_eV_per_atom": 3.45, "band_gap_eV": 2.86, "gap_is_direct": true, "least_direct_gap_eV": 2.86, "density_g_per_cm3": 2.82, "volume_Å3_per_atom": 27.38, "magnetic_order": "none", "dimensions_of_bonding": 3, "is_polar": false, "nearest_neighbours_Å": {"Ge–S": 2.22, "Na–S": 2.68, "Rb–S": 3.29}, "neighbours": {"Rb1": "6 S (2 at 3.31, 2 at 3.37 and 2 at 3.42 Å)", "Rb2": "6 S (2 at 3.29, 2 at 3.39 and 2 at 3.83 Å) and 2 Na at 3.79 Å [2 more S at 4.30 Å]", "Na1": "4 S (2 at 2.68 and 2 at 2.77 Å) [NaS₄, with angles of 90, 105, 124 and 125°]", "Na2": "4 S (2 at 2.74 and 2 at 2.85 Å) [NaS₄, with angles of 80, 93, 101 and 161°]", "Ge": "4 S (2 at 2.22 and 2 at 2.23 Å) [GeS₄ tetrahedron]", "S1": "1 Ge at 2.23 Å, 2 Na at 2.68 and 2.77 Å and 3 Rb (1 at 3.37, 1 at 3.39 and 1 at 3.83 Å)", "S2": "1 Ge at 2.22 Å, 2 Na at 2.74 and 2.85 Å and 3 Rb (1 at 3.29, 1 at 3.31 and 1 at 3.42 Å)"}, "shortest_distances_of_other_pairs_Å": {"Na–Ge": 3.42, "Na–Na": 3.84}, "lowest_mixture_of_other_formulas": [{"formula": "Na4GeS4", "space_group": "P-42_1c", "share_of_atoms": 0.5, "formation_energy_eV_per_atom": -1.139, "structure_is_by_analogy": true}, {"formula": "Rb4GeS4", "space_group": "P-43n", "share_of_atoms": 0.5, "formation_energy_eV_per_atom": -1.255, "structure_is_by_analogy": true}], "energy_above_that_mixture_meV_per_atom": -2}, "notes_on_the_results": {"notes": ["Through its 4 S, Na1 shares edges with 2 Na, and corners with 4 Ge. Through its 4 S, Na2 shares edges with 2 Na and 1 Ge, and corners with 2 Ge. Through its 4 S, Ge shares an edge with 1 Na, and corners with 6 Na. That count leaves out Rb.", "The relaxed crystal is itself among the listed phases, one built by analogy with a form of Rb₂Ag₂GeS₄.", "No moments survive from a start with parallel spins.", "The band gap is direct, at Γ."], "on_the_method": {"known_error": "On compounds with a large volume per atom in our tests, it missed measured formation enthalpies by 0.06 eV per atom and volumes by 1.7% on average. Its competing phases and elements may have used any of our builds. Put on one zero, their energies agreed within 0.13 meV per atom in nine of ten, but about one magnetic run in fifty ended in another state."}}, "run_times": {"relaxation_and_ground_state": ["The learned potential PET-MAD, first guess at the structure, which DFT may not use (18 atoms): 16 s on 4 vCPUs (AMD EPYC).", "r²SCAN+rVV10 single point, 2 runs (18 atoms): 7 s (81 k-points) and 8 s (24 k-points, spin-polarised) on 16 vCPUs (AMD EPYC).", "r²SCAN+rVV10 relaxation (18 atoms, 24 k-points, 5 steps): 9 s on 16 vCPUs (AMD EPYC).", "r²SCAN+rVV10 single point with band energies (18 atoms, 24 k-points, bands at 60 k-points): 7 s on 16 vCPUs (AMD EPYC).", "r²SCAN+rVV10 single point with band energies (18 atoms, 24 k-points, bands at 5 k-points): 28 s on 4 vCPUs (Intel Xeon).", "Together these used 11 vCPU-minutes."]}}